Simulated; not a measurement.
{"formula": "Na2Tc3O7", "space_group": "P-1", "property": "magnetic ordering temperature, exchange couplings and magnons", "method": {"name": "r²SCAN linear response, with a classical Monte Carlo", "program": "The DFT code and UppASD 6.0.2"}, "notes": ["The spins are turned slightly, with all the electrons free to relax, and the energy is mapped on E = −Σ J e·e over pairs of unit vectors, so a positive J favours parallel spins.", "The Curie–Weiss temperature is much rougher than an ordering temperature, and can have the wrong sign where couplings compete.", "A coupling's neighbours are the number of such pairs that an atom of its first site has, on average.", "An element's sites are numbered as they come in the structure.", "The remaining notes are on the crystal's structure and ground state.", "r²SCAN can choose the wrong magnetic order, or give one to a crystal that really has none."], "caution": "Some of these results are doubtful; see the notes after them.", "values": {"neel_temperature_K": null, "mean_field_temperature_K": 800, "curie_weiss_temperature_K": -705, "model_keeps_the_order": true, "magnon_bandwidth_meV": 282, "fastest_magnon_speed_km_per_s": 59, "mean_spins_with_what_they_induce_μB": {"Tc1": 1.58, "Tc2": 1.49, "Tc3": 2.15}, "chief_couplings": [{"pair": "Tc1–Tc2", "distance_Å": 2.53, "neighbours": 1, "spins": "opposed", "J_meV": -78.5}, {"pair": "Tc1–Tc2", "distance_Å": 3.09, "neighbours": 1, "spins": "parallel", "J_meV": 4.1}, {"pair": "Tc2–Tc3", "distance_Å": 2.59, "neighbours": 1, "spins": "opposed", "J_meV": -108.0}, {"pair": "Tc2–Tc3", "distance_Å": 3.15, "neighbours": 1, "spins": "parallel", "J_meV": 9.8}, {"pair": "Tc2–Tc3", "distance_Å": 7.39, "neighbours": 1, "spins": "parallel", "J_meV": -1.4}, {"pair": "Tc2–Tc3", "distance_Å": 7.39, "neighbours": 1, "spins": "opposed", "J_meV": 0.0}, {"pair": "Tc1–Tc1", "distance_Å": 2.75, "neighbours": 1, "spins": "opposed", "J_meV": -111.3}, {"pair": "Tc1–Tc3", "distance_Å": 3.08, "neighbours": 1, "spins": "opposed", "J_meV": -45.7}, {"pair": "Tc1–Tc3", "distance_Å": 3.22, "neighbours": 1, "spins": "parallel", "J_meV": -9.0}, {"pair": "Tc2–Tc2", "distance_Å": 3.12, "neighbours": 1, "spins": "opposed", "J_meV": 0.7}, {"pair": "Tc3–Tc3", "distance_Å": 3.18, "neighbours": 1, "spins": "opposed", "J_meV": -10.2}]}, "structure": {"cell": {"a": 6.745, "b": 7.342, "c": 7.663, "alpha": 104.87, "beta": 108.98, "gamma": 113.38}, "sites": [["Na", "2i", 0.1681, 0.177, 0.4161], ["Na", "2i", 0.2772, 0.3184, 0.0231], ["Tc", "2i", 0.1118, 0.6082, 0.4057], ["Tc", "2i", 0.268, 0.7603, 0.8689], ["Tc", "2i", 0.4135, 0.9102, 0.26], ["O", "2i", 0.0785, 0.3537, 0.2077], ["O", "2i", 0.0879, 0.7702, 0.2423], ["O", "2i", 0.2199, 0.886, 0.6555], ["O", "2i", 0.2338, 0.5127, 0.641], ["O", "2i", 0.3615, 0.0547, 0.0726], ["O", "2i", 0.3918, 0.6604, 0.0681], ["O", "2i", 0.4762, 0.8084, 0.4849]], "relaxed_in": "r²SCAN", "starting_structure": "a guess, made by putting other elements into another crystal's structure, and relaxing or resizing it with learned potentials"}, "ground_state": {"method": "r²SCAN", "program": "dft", "energy_above_hull_meV_per_atom": 17, "magnetic_order": "antiferromagnetic"}, "notes_on_the_results": {"notes": ["In this calculation it is an insulator. The moment on O3 (0.13 μB) counts as induced, and not as a spin. Induced moments are by Hirshfeld's partitioning.", "All of one atom's couplings add up to: Tc1 +235, Tc2 +197, Tc3 +167 meV. In such a sum each counts as positive where it favours this order. The model fades them out between 7 and 14 Å, and each sum is of the faded ones, though the chief couplings are given whole. In the model, parallel spins lie 199 meV per spin above this order, with the structure held.", "This order isn't quite stable in the model, but cooling it in UppASD finds nothing that is lower by a thousandth of its energy.", "In a classical Monte Carlo (UppASD) it orders at 79 K, against 800 K in mean field. In two directions or three the order has next to no stiffness against a slow twist, since its couplings are weak there, or cancel. The Monte Carlo's figure then rests on what little holds the order together, and on the shape of the sample that was simulated, so it isn't given as a value. Whether and where the real crystal orders would also depend on quantum fluctuations and on the anisotropy, which is left out.", "The magnons are from linear spin-wave theory without anisotropy. The long waves' speed in the slowest direction couldn't be settled.", "The response is on a k-mesh of 72 points, with a smearing of 0.05 eV.", "With the same couplings, quantum spins that all had one S would have mean-field and Curie–Weiss temperatures (S + 1)/S times as large as these classical ones. But the model's moments differ in size, and if the real spins do too, no such factor holds.", "The remaining notes are on the crystal's structure and ground state.", "Without a U, the gap in r²SCAN of a compound with moments on an open d shell can be several times too narrow."]}, "run_times": {"this_property": ["r²SCAN single point (24 atoms, 4×4×4 k-mesh, spin-polarised, light settings): 30 s on 16 vCPUs (Intel Xeon).", "r²SCAN single point with exchange couplings (24 atoms, 72 k-points, spin-polarised): 4.0 min on 16 vCPUs (Intel Xeon).", "UppASD, classical Heisenberg Monte Carlo temperature scan with the model's ground state and spin waves (6 spins and 705 couplings per cell, supercells of some thousands of spins): 4.4 min on 2 vCPUs (AMD EPYC).", "Together these used 82 vCPU-minutes."]}}